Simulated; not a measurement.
{"formula": "Ca2ScIr7P3", "space_group": "Cm", "property": "Bader charges", "method": {"name": "r²SCAN, with Bader's analysis of the density", "program": "our DFT code", "known_error": "In our tests on over 100 crystals, our DFT code's and VASP's mean charges of an element differed by 0.01 e in the median, and by about 0.3 e at most, in perchlorates, where our DFT code's match a calculation with all the electrons."}, "notes": ["Sites are numbered by element in the order of the structure's list, and are given only where an element's atoms differ by 0.05 e or more.", "A Bader charge is not an oxidation state: in a salt it's usually smaller, and in an alloy it also counts how the atoms share the space.", "Our own script averages the atoms' charges, and gives any maximum of the density on a bond between two like atoms of a non-metal or metalloid to those atoms.", "Electrons between the atoms, as in an electride, count as an atom's unless the density has a maximum there.", "The values leave out spin–orbit coupling."], "structure": {"cell": {"a": 26.217, "b": 3.948, "c": 4.065, "beta": 96.51}, "sites": [["Ca", "2a", 0, 0, 0], ["Ca", "2a", 0.3236, 0, 0.2333], ["Sc", "2a", 0.1602, 0, 0.1181], ["Ir", "2a", 0.0848, 0, 0.5626], ["Ir", "2a", 0.2355, 0, 0.6727], ["Ir", "2a", 0.4438, 0, 0.5069], ["Ir", "2a", 0.5852, 0, 0.0632], ["Ir", "2a", 0.6599, 0, 0.618], ["Ir", "2a", 0.7349, 0, 0.1721], ["Ir", "2a", 0.8753, 0, 0.7728], ["P", "2a", 0.5348, 0, 0.5236], ["P", "2a", 0.7846, 0, 0.7076], ["P", "2a", 0.9111, 0, 0.2979]], "relaxed_in": "r²SCAN", "starting_structure": "a guess, made by putting other elements into another crystal's structure, and relaxing or resizing it with learned potentials"}, "values": {"mean_charges_e": {"Ca": 1.4, "Sc": 1.68, "Ir": -0.56, "P": -0.18}, "charges_of_unlike_sites_e": {"Ir1": -0.52, "Ir2": -0.52, "Ir3": -0.59, "Ir4": -0.54, "Ir5": -0.55, "Ir6": -0.53, "Ir7": -0.69, "P1": -0.24, "P2": -0.24, "P3": -0.06}, "mean_basin_volumes_Å3": {"Ca": 11.7, "Sc": 8.9, "Ir": 19.1, "P": 14.4}}, "ground_state": {"method": "r²SCAN", "program": "our DFT code", "energy_above_hull_meV_per_atom": 7, "magnetic_order": "none"}, "run_times": {"this_property": ["Our DFT code, r²SCAN single point with Bader charges (13 atoms, 450 k-points): 23 s on 16 vCPUs (AMD EPYC)."]}}